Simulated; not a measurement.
{"material": "C2/m BaBiO₃(010) on R-3m SrCN₂(11-20)", "family": "junctions of semiconductors and insulators", "design": {"substrate": "SrCN2", "film": "BaBiO3", "fit": 1}, "method": "One abrupt interface between two stoichiometric slabs in vacuum, at 0 K, with the film strained to the substrate. Indices are on the axes of each space group's standard setting. Each crystal was relaxed beforehand in r²SCAN+rVV10 in VASP. The learned potential PET-MAD ranked its faces and endings, and with D3 chose the arrangement, and but for magnetic metals and some other magnets set the film's thinning and inner displacements and each slab's far face, which DFT holds as they are. r²SCAN+rVV10 in our DFT code (PAW, 480 eV, dipole correction) relaxed up to 6 Å on each side of the interface, and the same atoms of each slab alone, for up to three pairs of endings. The values are those of the pair with the highest work of separation less the cost of its two cuts, which is the potential's less what the bare slabs gain in DFT. Band edges are those of the unstrained bulk crystals in HSE06, plus any spin–orbit shift from r²SCAN in VASP, lined up by the atoms' potentials in each slab's middle, and followed to the interface along any field there.", "check_against_measurements": {"summary": "The valence offsets were compared with published measurements on 103 pairs, whatever face was measured, and the conduction offsets on 40, many of them derived from measured gaps. They were 0.91 and 0.93 eV off (root mean square). Half of the valence offsets were within 0.38 eV, but 19 missed by over 1 eV, and the worst by 3.9 eV. Sorted afterwards, those with a face that is said to be made neutral by a partly filled plane, or with a warning of a field, did no better than predicting no change, and those with a gap of over 6 eV were about 1.2 eV off. The work and the dipole are unchecked. About a fifth of the library was added after this comparison: most of its magnets, ordered alloys and semimetals, every crystal of over 24 atoms, and those with Pr, Nd or a noble gas.", "properties": {"valence offset": {"bar": "missed, with a mean error in a change of 0.92 eV, against a bar of 0.35 and 1.76 for predicting no change", "least_change_taken_as_resolved": "0.95 eV"}, "conduction offset": {"bar": "missed, with a mean error in a change of 0.70 eV, against a bar of 0.35 and 1.42 for predicting no change", "least_change_taken_as_resolved": "0.95 eV"}}}, "known_limit": "Our DFT code often warns that a k-mesh, which is shifted off Γ, lacks the crystal's symmetry. For 107 bulk crystals with that warning, the HSE06 gaps were within 0.1 eV of VASP's. Its effect on the slabs is untested.", "warnings": ["Spin–orbit coupling may close or invert BaBiO₃'s gap, which these edges don't allow for, so they may be out by a few tenths of an eV.", "Nothing tests how far the two crystals would react in time, or whether this interface could be grown. Other faces, endings or oxygen contents can give very different values."], "caution": "Some of these results are doubtful; see the notes after them.", "substrate": {"formula": "SrCN2", "space_group": "R-3m", "lattice_lengths_A": [3.952, 3.952, 15.122], "face": "(11-20)", "cells_in_the_ending": 1, "outer_planes_before_relaxing": "SrCN₂, SrCN₂ at 2.0 Å", "on_the_relaxed_bare_face": "each element's outermost atom lies at a depth of 0.0 Å for N, 0.0 Å for C and 0.0 Å for Sr", "hse06_gap_eV": 4.41, "r2scan_rvv10_gap_without_spin_orbit_coupling_eV": 3.46, "spin_orbit_coupling_included": true, "bare_ionisation_energy_eV": 4.82, "bare_electron_affinity_eV": 0.41}, "film": {"formula": "BaBiO3", "space_group": "C2/m", "lattice_lengths_A": [10.615, 6.133, 6.196], "face": "(010)", "cells_in_the_ending": 1, "outer_planes_before_relaxing": "O₂, Ba₂Bi₂O₂ at 1.6 Å (the cut goes through a plane of O₄, and leaves it partly filled, with O₂)", "on_the_relaxed_bare_face": "each element's outermost atom lies at a depth of 0.0 Å for O, 1.1 Å for Bi and 1.1 Å for Ba", "note": "The lattice lengths are the unstrained crystal's, and the bare levels the strained film's.", "hse06_gap_eV": 0.59, "r2scan_rvv10_gap_without_spin_orbit_coupling_eV": 0.24, "spin_orbit_coupling_included": true, "bare_ionisation_energy_eV": 5.29, "bare_electron_affinity_eV": 4.7}, "fit": "2 cells of BaBiO₃(010) on 3 of SrCN₂(11-20), with [100] along [1-102], in 103.5 Å² and 280 atoms; the film is strained by +0.7% and −4.1% in the plane and +1.1% along its normal", "values": {"valence_offset_eV": -0.42, "conduction_offset_eV": -4.24, "work_of_separation_J_per_m2": 0.92, "shortest_distance_across_A": 2.52, "interface_dipole_eV": 0.05, "alignment": "staggered (type II), with the lower conduction edge in BaBiO₃ and the higher valence edge in SrCN₂"}, "standard_errors": {"valence_offset_eV": 0.2, "conduction_offset_eV": 0.2, "interface_dipole_eV": 0.2}, "definitions": {"valence_offset_eV": "The film's valence edge less the substrate's.", "conduction_offset_eV": "The film's conduction edge less the substrate's.", "work_of_separation_J_per_m2": "The energy to part the interface into two relaxed slabs, with the film still strained.", "shortest_distance_across_A": "The shortest distance between an atom of the substrate and one of the film.", "interface_dipole_eV": "How far joining raises the film's levels against the substrate's, from where a common vacuum level puts them.", "standard_errors": "Rough allowances for tied endings, a field in a slab, charge in r²SCAN's bands or a semimetal's gap on the k-mesh. They aren't statistical, and leave out the method's own error."}, "search": ["the learned potential PET-MAD, with D3's dispersion, relaxed 32 placings of 2 pairs of endings, and has a work of separation of 1.01 J/m² for this one", "SrCN₂ ends, before relaxing and in one cell of its face, in SrCN₂, SrCN₂ at 2.0 Å", "BaBiO₃ ends, before relaxing and in one cell of its face, in O₂, Ba₂Bi₂O₂ at 1.6 Å (the cut goes through a plane of O₄, and leaves it partly filled, with O₂)"], "other_endings": ["in the same DFT with BaBiO₃ ending in another arrangement of the same planes, which ranks 0.05 J/m² behind: valence offset +0.19 eV, conduction offset −3.63 eV, dipole +0.76 eV and work of separation 0.86 J/m², with a bare ionisation energy of 5.38 eV for BaBiO₃ and O–Sr nearest across (its joined cell's furthest atom, of O, moved 2.69 Å; less sure, for a rearranged joined cell)"], "bonding": "shortest distance across 2.52 Å (O–Sr, the film's atom first); contacts within 1.17 times their covalent radii and 0.7 Å of both atoms' shortest: O–Sr 7.7 per nm² at 2.52–3.05 Å, Ba–N 3.9 per nm² at 2.67–2.80 Å, Ba–C 3.9 per nm² at 3.03–3.37 Å, Bi–Sr 1.9 per nm² at 3.50–3.52 Å", "structure": {"cell_A": [[8.243, 6.236, 0.0], [-8.356, 6.236, 0.0], [0.0, 0.0, 57.6]], "symbols": "Sr C N N Sr C N N Sr C N N Sr C N N Sr C N N Sr C N N Sr C N N Sr C N N Sr C N N Sr C N N Sr C N N Sr C N N Sr C N N Sr C N N Sr C N N Sr C N N Sr C N N Sr C N N Sr C N N Sr C N N Sr C N N Sr C N N Sr C N N Sr C N N Sr C N N Sr C N N Sr C N N Sr C N N Sr C N N Sr C N N O O Ba Ba Bi Bi O O O O O O Ba Ba Bi Bi O O O O O O Ba Ba Bi Bi O O O O O O Ba Ba Bi Bi O O O O O O Ba Ba Bi Bi O O O O O O Ba Ba Bi Bi O O O O O O Ba Ba Bi Bi O O O O O O Ba Ba Bi Bi O O O O O O Ba Ba Bi Bi O O O O O O Ba Ba Bi Bi O O O O O O Ba Ba Bi Bi O O O O O O Ba Ba Bi Bi O O O O O O Ba Ba Bi Bi O O O O O O Ba Ba Bi Bi O O O O O O Ba Ba Bi Bi O O O O O O Ba Ba Bi Bi O O O O", "substrate_atoms": 120, "positions_from_the_learned_potential_A": [[1.32, 9.37, 7.2], [-0.04, 6.25, 7.11], [0.98, 6.94, 7.12], [-6.58, 5.56, 7.14], [2.72, 6.24, 8.92], [-4.16, 3.12, 9.03], [-0.34, 9.87, 9.01], [2.96, 8.85, 9.03], [1.3, 9.35, 11.02], [-0.05, 6.24, 10.97], [1.07, 6.74, 10.97], [-6.71, 5.73, 10.98], [2.71, 6.24, 12.97], [-4.18, 3.12, 12.97], [-0.35, 9.86, 12.97], [2.94, 8.85, 12.97], [1.3, 9.35, 14.95], [-0.06, 6.24, 14.95], [1.07, 6.74, 14.95], [-6.71, 5.73, 14.95], [2.71, 6.24, 16.93], [-4.18, 3.12, 16.93], [-0.35, 9.86, 16.93], [2.94, 8.85, 16.93], [1.3, 9.35, 18.9], [-0.06, 6.24, 18.9], [1.07, 6.74, 18.9], [-6.71, 5.73, 18.9], [2.73, 6.25, 20.92], [4.07, 9.35, 20.87], [-0.37, 9.87, 20.86], [2.94, 8.87, 20.79], [1.24, 9.32, 22.88], [-0.24, 6.28, 22.92], [0.88, 6.78, 22.75], [-6.67, 5.63, 22.7], [-3.41, 6.23, 24.86], [-1.47, 9.36, 24.94], [-0.41, 9.98, 25.0], [3.42, 8.58, 23.91], [-4.21, 9.37, 7.2], [-5.57, 6.25, 7.11], [-4.56, 6.94, 7.12], [4.48, 5.56, 7.14], [-2.81, 6.24, 8.92], [-1.45, 9.36, 9.03], [2.48, 3.63, 9.01], [-2.57, 8.85, 9.03], [-4.23, 9.35, 11.02], [-5.59, 6.24, 10.97], [-4.46, 6.74, 10.97], [4.36, 5.73, 10.98], [-2.82, 6.24, 12.97], [-1.47, 9.35, 12.97], [2.48, 3.63, 12.97], [-2.59, 8.85, 12.97], [4.12, 3.12, 14.95], [-5.59, 6.24, 14.95], [-4.47, 6.74, 14.95], [4.35, 5.73, 14.95], [-2.82, 6.24, 16.93], [-1.47, 9.35, 16.93], [2.48, 3.63, 16.93], [-2.59, 8.85, 16.93], [4.12, 3.12, 18.9], [-5.59, 6.24, 18.9], [-4.47, 6.74, 18.9], [4.35, 5.73, 18.9], [-2.77, 6.22, 20.9], [-1.48, 9.35, 20.87], [2.47, 3.64, 20.79], [-2.6, 8.83, 20.88], [4.11, 3.13, 22.88], [-5.6, 6.22, 22.66], [-4.53, 6.81, 22.67], [4.54, 5.65, 22.8], [-7.7, 6.24, 24.92], [1.02, 3.13, 24.54], [1.87, 3.75, 23.95], [-2.54, 8.74, 24.93], [-1.39, 3.13, 7.2], [5.49, 6.25, 7.11], [6.51, 6.94, 7.12], [-1.05, 5.56, 7.14], [-8.35, 6.24, 8.92], [1.37, 3.12, 9.03], [-3.05, 3.63, 9.01], [0.25, 2.61, 9.03], [-1.41, 3.12, 11.02], [5.48, 6.24, 10.97], [6.6, 6.74, 10.97], [-1.18, 5.73, 10.98], [-0.0, 0.0, 12.97], [1.36, 3.12, 12.97], [-3.06, 3.63, 12.97], [0.23, 2.61, 12.97], [-1.41, 3.12, 14.95], [5.48, 6.24, 14.95], [6.6, 6.74, 14.95], [-1.18, 5.73, 14.95], [-0.0, 0.0, 16.93], [1.36, 3.12, 16.93], [-3.06, 3.63, 16.93], [0.23, 2.61, 16.93], [-1.41, 3.12, 18.9], [5.48, 6.24, 18.9], [6.6, 6.74, 18.9], [-1.18, 5.73, 18.9], [8.19, 6.24, 20.91], [1.36, 3.13, 20.86], [-3.04, 3.6, 20.94], [0.24, 2.63, 20.91], [-1.39, 3.12, 23.03], [5.65, 6.17, 22.96], [6.76, 6.68, 23.11], [-1.35, 5.78, 23.1], [2.68, 6.19, 24.55], [-3.96, 3.04, 24.4], [-3.05, 3.72, 24.89], [0.1, 2.52, 25.11], [-1.18, 1.43, 50.48], [-1.54, 4.75, 50.49], [-3.22, 6.25, 49.28], [-7.86, 6.16, 49.28], [-1.36, 3.09, 49.39], [2.79, 3.09, 49.36], [-3.36, 2.66, 48.92], [0.64, 3.51, 48.91], [-5.24, 4.64, 48.01], [-5.83, 7.77, 48.0], [-1.69, 4.68, 47.66], [-1.03, 1.48, 47.66], [0.69, 3.05, 46.24], [-3.42, 3.11, 46.24], [-5.54, 6.2, 46.28], [-1.39, 6.2, 46.2], [0.61, 5.75, 46.19], [4.91, 6.65, 46.2], [-1.06, 1.45, 44.73], [-1.67, 4.72, 44.73], [-5.85, 7.84, 44.64], [-5.24, 4.57, 44.65], [-3.45, 6.18, 43.14], [-7.63, 6.23, 43.13], [-1.36, 3.08, 43.14], [2.73, 9.32, 43.14], [-3.51, 2.64, 43.13], [0.78, 3.52, 43.14], [-5.24, 4.57, 41.63], [-5.85, 7.84, 41.62], [-1.67, 4.72, 41.54], [-1.06, 1.45, 41.55], [0.72, 3.06, 40.04], [-3.45, 3.11, 40.03], [-5.54, 6.2, 40.03], [-1.39, 6.2, 40.03], [0.61, 5.76, 40.03], [4.9, 6.64, 40.04], [-1.06, 1.45, 38.53], [-1.67, 4.72, 38.52], [-5.85, 7.84, 38.44], [-5.24, 4.57, 38.45], [-3.45, 6.18, 36.94], [-7.63, 6.23, 36.93], [-1.36, 3.08, 36.93], [2.73, 9.32, 36.93], [-3.51, 2.64, 36.93], [0.78, 3.52, 36.94], [-5.24, 4.57, 35.43], [-5.85, 7.84, 35.42], [-1.67, 4.72, 35.34], [-1.06, 1.45, 35.35], [0.72, 3.06, 33.83], [-3.45, 3.11, 33.83], [-5.54, 6.2, 33.83], [-1.39, 6.2, 33.83], [0.61, 5.76, 33.83], [4.9, 6.64, 33.84], [-1.06, 1.45, 32.33], [-1.67, 4.72, 32.32], [-5.85, 7.84, 32.24], [-5.24, 4.57, 32.25], [-3.45, 6.12, 30.67], [-7.59, 6.27, 30.72], [-1.37, 3.06, 30.65], [2.84, 3.07, 30.77], [-3.53, 2.71, 30.72], [0.82, 3.4, 30.64], [-5.33, 4.64, 29.2], [-5.65, 7.72, 29.21], [-1.74, 4.56, 28.92], [-1.03, 1.4, 29.13], [0.96, 2.96, 27.61], [-3.71, 3.17, 27.45], [-5.54, 6.18, 27.61], [-1.19, 6.11, 27.63], [0.81, 5.5, 28.29], [4.7, 6.87, 28.23], [-5.62, 7.65, 26.19], [-5.59, 4.69, 26.22], [-1.23, 7.66, 50.48], [-1.6, 10.99, 50.49], [5.08, 6.25, 49.28], [0.44, 6.16, 49.28], [-1.42, 9.33, 49.39], [2.73, 9.32, 49.36], [-3.41, 8.9, 48.92], [0.58, 9.75, 48.91], [3.06, 4.64, 48.01], [2.47, 7.77, 48.0], [-1.75, 10.92, 47.66], [-1.09, 7.71, 47.66], [0.63, 9.29, 46.24], [-3.48, 9.35, 46.24], [2.76, 6.2, 46.28], [6.91, 6.2, 46.2], [-7.69, 5.75, 46.19], [-3.39, 6.65, 46.2], [-1.12, 7.69, 44.73], [-1.73, 10.96, 44.73], [2.45, 7.84, 44.64], [3.06, 4.57, 44.65], [4.85, 6.18, 43.14], [0.67, 6.23, 43.13], [-1.42, 9.32, 43.14], [2.78, 3.08, 43.14], [-3.57, 8.88, 43.13], [0.72, 9.76, 43.14], [3.06, 4.57, 41.63], [2.45, 7.84, 41.62], [-1.72, 10.95, 41.54], [-1.12, 7.68, 41.55], [0.67, 9.3, 40.04], [-3.51, 9.34, 40.03], [2.76, 6.2, 40.03], [6.91, 6.2, 40.03], [-7.69, 5.76, 40.03], [-3.4, 6.64, 40.04], [-1.12, 7.69, 38.53], [-1.73, 10.96, 38.52], [2.45, 7.84, 38.44], [3.06, 4.57, 38.45], [4.85, 6.18, 36.94], [0.67, 6.23, 36.93], [-1.42, 9.32, 36.93], [2.78, 3.08, 36.93], [-3.57, 8.88, 36.93], [0.72, 9.76, 36.94], [3.06, 4.57, 35.43], [2.45, 7.84, 35.42], [-1.72, 10.95, 35.34], [-1.12, 7.68, 35.35], [0.67, 9.3, 33.83], [-3.51, 9.34, 33.83], [2.76, 6.2, 33.83], [6.91, 6.2, 33.83], [-7.69, 5.76, 33.83], [-3.4, 6.64, 33.84], [-1.12, 7.69, 32.33], [-1.73, 10.96, 32.32], [2.45, 7.84, 32.24], [3.06, 4.57, 32.25], [4.87, 6.23, 30.85], [0.66, 6.16, 30.88], [-1.43, 9.3, 30.7], [2.69, 9.32, 30.76], [-3.54, 8.78, 30.89], [0.71, 9.84, 30.77], [3.29, 4.61, 29.36], [2.26, 7.75, 29.38], [-1.75, 10.82, 28.87], [-1.18, 7.61, 29.07], [0.77, 9.44, 27.56], [-3.66, 9.19, 27.5], [2.74, 6.19, 27.92], [6.71, 6.25, 27.64], [-7.65, 6.0, 27.67], [-3.43, 6.37, 27.52], [2.33, 7.63, 26.54], [3.09, 4.74, 26.54]], "relaxed_positions_A": [[1.32, 9.37, 7.2], [-0.04, 6.25, 7.11], [0.98, 6.94, 7.12], [-6.58, 5.56, 7.14], [2.72, 6.24, 8.92], [-4.16, 3.12, 9.03], [-0.34, 9.87, 9.01], [2.96, 8.85, 9.03], [1.3, 9.35, 11.02], [-0.05, 6.24, 10.97], [1.07, 6.74, 10.97], [-6.71, 5.73, 10.98], [2.71, 6.24, 12.97], [-4.18, 3.12, 12.97], [-0.35, 9.86, 12.97], [2.94, 8.85, 12.97], [1.3, 9.35, 14.95], [-0.06, 6.24, 14.95], [1.07, 6.74, 14.95], [-6.71, 5.73, 14.95], [2.71, 6.24, 16.93], [-4.18, 3.12, 16.93], [-0.35, 9.86, 16.93], [2.94, 8.85, 16.93], [1.3, 9.35, 18.9], [-0.06, 6.24, 18.9], [1.07, 6.74, 18.9], [-6.71, 5.73, 18.9], [2.73, 6.25, 20.87], [4.06, 9.35, 20.87], [-0.37, 9.88, 20.85], [2.93, 8.87, 20.8], [1.23, 9.32, 22.83], [-0.25, 6.28, 22.91], [0.87, 6.78, 22.74], [-6.67, 5.63, 22.69], [-3.39, 6.19, 24.8], [-1.47, 9.36, 24.98], [-0.44, 10.04, 25.05], [3.38, 8.6, 23.95], [-4.21, 9.37, 7.2], [-5.57, 6.25, 7.11], [-4.56, 6.94, 7.12], [4.48, 5.56, 7.14], [-2.81, 6.24, 8.92], [-1.45, 9.36, 9.03], [2.48, 3.63, 9.01], [-2.57, 8.85, 9.03], [-4.23, 9.35, 11.02], [-5.59, 6.24, 10.97], [-4.46, 6.74, 10.97], [4.36, 5.73, 10.98], [-2.82, 6.24, 12.97], [-1.47, 9.35, 12.97], [2.48, 3.63, 12.97], [-2.59, 8.85, 12.97], [4.12, 3.12, 14.95], [-5.59, 6.24, 14.95], [-4.47, 6.74, 14.95], [4.35, 5.73, 14.95], [-2.82, 6.24, 16.93], [-1.47, 9.35, 16.93], [2.48, 3.63, 16.93], [-2.59, 8.85, 16.93], [4.12, 3.12, 18.9], [-5.59, 6.24, 18.9], [-4.47, 6.74, 18.9], [4.35, 5.73, 18.9], [-2.79, 6.21, 20.87], [-1.48, 9.35, 20.86], [2.48, 3.64, 20.8], [-2.59, 8.82, 20.87], [4.12, 3.14, 22.83], [-5.6, 6.22, 22.66], [-4.53, 6.82, 22.67], [4.55, 5.66, 22.79], [-7.74, 6.27, 24.85], [1.04, 3.14, 24.53], [1.92, 3.75, 23.96], [-2.5, 8.68, 24.96], [-1.39, 3.13, 7.2], [5.49, 6.25, 7.11], [6.51, 6.94, 7.12], [-1.05, 5.56, 7.14], [-8.35, 6.24, 8.92], [1.37, 3.12, 9.03], [-3.05, 3.63, 9.01], [0.25, 2.61, 9.03], [-1.41, 3.12, 11.02], [5.48, 6.24, 10.97], [6.6, 6.74, 10.97], [-1.18, 5.73, 10.98], [0.0, 0.0, 12.97], [1.36, 3.12, 12.97], [-3.06, 3.63, 12.97], [0.23, 2.61, 12.97], [-1.41, 3.12, 14.95], [5.48, 6.24, 14.95], [6.6, 6.74, 14.95], [-1.18, 5.73, 14.95], [0.0, 0.0, 16.93], [1.36, 3.12, 16.93], [-3.06, 3.63, 16.93], [0.23, 2.61, 16.93], [-1.41, 3.12, 18.9], [5.48, 6.24, 18.9], [6.6, 6.74, 18.9], [-1.18, 5.73, 18.9], [8.2, 6.24, 20.87], [1.36, 3.13, 20.86], [-3.05, 3.59, 20.94], [0.24, 2.62, 20.92], [-1.38, 3.12, 22.97], [5.67, 6.17, 22.95], [6.78, 6.67, 23.09], [-1.37, 5.79, 23.08], [2.67, 6.19, 24.5], [-3.97, 3.03, 24.41], [-3.02, 3.69, 24.9], [0.1, 2.54, 25.09], [-1.18, 1.42, 50.47], [-1.54, 4.75, 50.47], [-3.22, 6.24, 49.26], [-7.86, 6.16, 49.26], [-1.36, 3.09, 49.37], [2.79, 3.08, 49.34], [-3.35, 2.66, 48.9], [0.64, 3.51, 48.89], [-5.24, 4.64, 47.99], [-5.83, 7.77, 47.98], [-1.69, 4.68, 47.64], [-1.03, 1.47, 47.64], [0.69, 3.05, 46.22], [-3.42, 3.11, 46.22], [-5.54, 6.2, 46.26], [-1.39, 6.2, 46.18], [0.61, 5.74, 46.17], [4.91, 6.65, 46.19], [-1.06, 1.45, 44.71], [-1.67, 4.72, 44.71], [-5.85, 7.83, 44.62], [-5.24, 4.56, 44.63], [-3.45, 6.18, 43.12], [-7.63, 6.22, 43.12], [-1.36, 3.08, 43.12], [2.73, 9.32, 43.12], [-3.51, 2.64, 43.11], [0.78, 3.52, 43.12], [-5.24, 4.57, 41.61], [-5.85, 7.84, 41.61], [-1.67, 4.71, 41.52], [-1.06, 1.44, 41.53], [0.73, 3.06, 40.02], [-3.45, 3.1, 40.02], [-5.54, 6.2, 40.02], [-1.39, 6.2, 40.02], [0.61, 5.75, 40.01], [4.9, 6.64, 40.02], [-1.06, 1.45, 38.51], [-1.67, 4.72, 38.51], [-5.85, 7.83, 38.42], [-5.24, 4.56, 38.43], [-3.45, 6.18, 36.92], [-7.63, 6.22, 36.92], [-1.36, 3.08, 36.92], [2.73, 9.32, 36.92], [-3.51, 2.64, 36.91], [0.78, 3.52, 36.92], [-5.24, 4.57, 35.41], [-5.85, 7.84, 35.41], [-1.67, 4.71, 35.32], [-1.06, 1.44, 35.33], [0.73, 3.06, 33.82], [-3.45, 3.1, 33.82], [-5.54, 6.2, 33.82], [-1.39, 6.2, 33.82], [0.61, 5.75, 33.81], [4.9, 6.64, 33.82], [-1.06, 1.45, 32.31], [-1.67, 4.72, 32.31], [-5.85, 7.83, 32.22], [-5.24, 4.56, 32.23], [-3.45, 6.13, 30.64], [-7.59, 6.26, 30.68], [-1.37, 3.06, 30.62], [2.85, 3.07, 30.75], [-3.53, 2.71, 30.73], [0.82, 3.39, 30.65], [-5.34, 4.64, 29.2], [-5.63, 7.72, 29.21], [-1.72, 4.54, 28.9], [-1.07, 1.4, 29.13], [0.96, 2.96, 27.59], [-3.73, 3.16, 27.43], [-5.54, 6.18, 27.6], [-1.2, 6.1, 27.62], [0.8, 5.52, 28.29], [4.7, 6.84, 28.21], [-5.59, 7.66, 26.21], [-5.62, 4.68, 26.24], [-1.23, 7.66, 50.47], [-1.6, 10.98, 50.47], [5.08, 6.24, 49.26], [0.44, 6.16, 49.26], [-1.42, 9.32, 49.37], [2.73, 9.32, 49.34], [-3.41, 8.9, 48.9], [0.58, 9.75, 48.89], [3.06, 4.64, 47.99], [2.47, 7.77, 47.98], [-1.75, 10.91, 47.64], [-1.09, 7.71, 47.64], [0.63, 9.29, 46.22], [-3.47, 9.34, 46.22], [2.76, 6.2, 46.26], [6.91, 6.2, 46.18], [-7.69, 5.74, 46.17], [-3.39, 6.65, 46.19], [-1.12, 7.69, 44.71], [-1.73, 10.95, 44.71], [2.45, 7.83, 44.62], [3.06, 4.56, 44.63], [4.85, 6.18, 43.12], [0.67, 6.22, 43.12], [-1.42, 9.32, 43.12], [2.79, 3.08, 43.12], [-3.57, 8.87, 43.11], [0.72, 9.76, 43.12], [3.06, 4.57, 41.61], [2.45, 7.84, 41.61], [-1.72, 10.95, 41.52], [-1.12, 7.68, 41.53], [0.67, 9.29, 40.02], [-3.51, 9.34, 40.02], [2.76, 6.2, 40.02], [6.91, 6.2, 40.02], [-7.69, 5.75, 40.01], [-3.4, 6.64, 40.02], [-1.12, 7.69, 38.51], [-1.73, 10.95, 38.51], [2.45, 7.83, 38.42], [3.06, 4.56, 38.43], [4.85, 6.18, 36.92], [0.67, 6.22, 36.92], [-1.42, 9.32, 36.92], [2.79, 3.08, 36.92], [-3.57, 8.87, 36.91], [0.72, 9.76, 36.92], [3.06, 4.57, 35.41], [2.45, 7.84, 35.41], [-1.72, 10.95, 35.32], [-1.12, 7.68, 35.33], [0.67, 9.29, 33.82], [-3.51, 9.34, 33.82], [2.76, 6.2, 33.82], [6.91, 6.2, 33.82], [-7.69, 5.75, 33.81], [-3.4, 6.64, 33.82], [-1.12, 7.69, 32.31], [-1.73, 10.95, 32.31], [2.45, 7.83, 32.22], [3.06, 4.56, 32.23], [4.87, 6.24, 30.82], [0.66, 6.15, 30.85], [-1.43, 9.3, 30.67], [2.69, 9.32, 30.74], [-3.54, 8.77, 30.91], [0.71, 9.83, 30.79], [3.28, 4.6, 29.35], [2.27, 7.76, 29.36], [-1.73, 10.83, 28.86], [-1.19, 7.6, 29.06], [0.74, 9.45, 27.52], [-3.63, 9.18, 27.46], [2.74, 6.18, 27.89], [6.72, 6.25, 27.63], [-7.63, 6.04, 27.74], [-3.45, 6.34, 27.57], [2.3, 7.62, 26.54], [3.1, 4.73, 26.53]], "largest_force_eV_per_A": 0.014}, "notes_on_the_results": {"warnings": ["The slab of SrCN₂ carries a field, by which its levels are put 0.28 eV higher at the interface than in its middle. The values are less sure for that.", "BaBiO₃'s bare levels, and so the dipole, are those of its partly filled plane, and may be far from a real surface's. So may the line-up, where the crystals hardly bond.", "In r²SCAN's narrower gaps the two crystals' bands overlap, so charge that passes between them may make the offsets too small."]}, "run_times": ["structure search with the learned potential PET-MAD and D3 (280 atoms): 1,145 s on 16 vCPUs (AMD EPYC).", "r²SCAN+rVV10 potentials and edges of a bulk crystal in our DFT code, 2 runs (4 to 10 atoms): 6 to 8 s each on 16 vCPUs (AMD EPYC, Intel Xeon).", "HSE06 band edges of a bulk crystal in our DFT code, 2 runs (4 to 10 atoms): 6 to 16 s each on 16 vCPUs (AMD EPYC).", "r²SCAN+rVV10 relaxation of a slab in our DFT code, 5 runs (120 to 280 atoms): 93 to 1,851 s each on 16 vCPUs (Intel Xeon).", "r²SCAN+rVV10 single point of a slab in our DFT code, 5 runs (120 to 280 atoms): 56 to 516 s each on 16 vCPUs (Intel Xeon)."]}